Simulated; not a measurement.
{"material": "amorphous Si₅₇Al₃₈Ti₅ oxide", "family": "silicate, aluminate and oxynitride glasses", "design": {"Al": 38, "Mg": 0, "Sr": 0, "La": 0, "Y": 0, "Sc": 0, "Ta": 0, "Ti": 5, "nitrogen": 0}, "nominal_atomic_percent": {"Si": 20.29, "Al": 13.52, "Ti": 1.78, "O": 64.41}, "method": "One small cell of this glass, which a learned potential quenched from the melt. r²SCAN in the DFT code relaxed the atoms without spin, in a cell whose volume the potential had set, and HSE06 was run on the result. A gap lies between a cell's highest filled and lowest empty levels at Γ, so tail and defect states count. The formation energy is from the elements' crystals and O₂ and N₂ molecules, with no correction. The quench is many orders of magnitude faster than any real melt's, and the glass has no hydrogen or pores, so a deposited film may be denser or lighter. This composition may crystallise or unmix when it is really melted.", "check_against_measurements": "None of these values has been checked against measurements.", "atoms_in_the_cell": {"Al": 12, "O": 52, "Si": 16, "Ti": 1}, "shows_crystalline_order": false, "formation_energy_ev_per_atom": -2.965, "r2scan_gap_ev": 4.099, "hse06_gap_ev": 5.473, "relaxation": {"converged": true, "steps": 6, "energy_change_ev": -0.106, "largest_force_left_ev_per_angstrom": 0.054}, "structure_from_the_learned_potential": {"cubic_cell_side_angstrom": 10.437, "positions_angstrom": {"Al": [[4.26, 0.395, 4.579], [1.409, 8.425, 2.735], [9.7, 6.116, 1.912], [2.385, 8.67, 8.682], [9.014, 7.86, 4.534], [10.044, 8.713, 0.127], [1.032, 7.844, 5.572], [5.996, 8.36, 6.036], [0.764, 1.065, 1.278], [6.476, 10.362, 2.19], [5.117, 4.806, 3.553], [3.092, 1.197, 9.688]], "O": [[8.277, 3.433, 2.258], [0.102, 8.617, 4.162], [6.149, 7.123, 9.708], [9.776, 7.244, 6.049], [0.312, 5.656, 7.848], [4.55, 7.464, 5.677], [0.836, 3.842, 6.039], [0.445, 0.497, 6.958], [9.257, 2.419, 7.086], [2.096, 6.245, 6.118], [3.003, 8.288, 1.85], [5.723, 10.069, 5.472], [4.536, 10.358, 2.827], [2.819, 0.087, 8.23], [3.6, 5.422, 4.111], [6.836, 1.976, 5.883], [3.635, 7.528, 8.878], [6.759, 8.452, 7.569], [8.194, 6.419, 8.135], [4.926, 5.196, 8.385], [0.24, 2.267, 2.354], [8.855, 4.835, 6.194], [4.797, 3.637, 2.268], [8.821, 2.509, 10.328], [4.089, 2.82, 9.529], [8.693, 0.485, 8.725], [4.577, 2.061, 4.594], [10.366, 4.896, 2.971], [9.029, 5.235, 0.554], [9.398, 2.868, 4.501], [7.212, 7.933, 4.728], [1.772, 10.305, 2.228], [7.16, 0.569, 0.699], [2.568, 4.261, 7.93], [4.219, 5.613, 0.297], [6.631, 8.644, 2.202], [8.545, 6.948, 3.042], [4.731, 2.959, 7.021], [6.01, 6.139, 2.906], [7.288, 0.51, 3.622], [3.839, 0.048, 0.341], [5.936, 4.281, 4.978], [6.686, 3.988, 0.166], [0.143, 7.677, 1.575], [2.294, 7.755, 4.277], [2.774, 0.198, 5.474], [8.515, 8.336, 9.828], [1.756, 8.733, 6.926], [1.625, 1.668, 10.375], [1.018, 8.747, 9.635], [8.445, 0.018, 6.069], [9.775, 0.062, 0.652]], "Si": [[8.516, 0.901, 10.317], [3.354, 9.839, 1.727], [1.497, 4.957, 6.98], [5.514, 2.881, 5.591], [3.334, 6.688, 4.993], [9.75, 3.382, 3.001], [9.674, 3.459, 5.948], [1.943, 10.396, 6.805], [8.228, 3.828, 0.672], [7.417, 7.677, 8.844], [4.704, 6.478, 9.428], [6.922, 7.387, 3.102], [4.099, 3.832, 8.177], [9.338, 6.039, 7.128], [7.144, 0.563, 5.207], [9.301, 0.82, 7.254]], "Ti": [[4.936, 3.973, 0.573]]}}, "structure_relaxed_by_dft": {"cubic_cell_side_angstrom": 10.437, "positions_angstrom": {"Al": [[4.248, 0.388, 4.579], [1.418, 8.418, 2.717], [9.717, 6.125, 1.881], [2.388, 8.646, 8.708], [9.009, 7.818, 4.523], [10.039, 8.739, 0.127], [1.041, 7.817, 5.57], [6.003, 8.357, 6.033], [0.757, 1.088, 1.287], [6.483, 10.358, 2.189], [5.107, 4.805, 3.509], [3.076, 1.182, 9.7]], "O": [[8.277, 3.468, 2.256], [0.106, 8.571, 4.157], [6.153, 7.134, 9.723], [9.768, 7.227, 6.052], [0.333, 5.681, 7.854], [4.568, 7.443, 5.672], [0.823, 3.859, 6.039], [0.437, 0.475, 6.975], [9.269, 2.427, 7.095], [2.107, 6.238, 6.095], [3.01, 8.263, 1.844], [5.72, 10.07, 5.48], [4.523, 10.343, 2.828], [2.813, 0.066, 8.232], [3.589, 5.417, 4.081], [6.843, 2.002, 5.875], [3.633, 7.492, 8.894], [6.778, 8.439, 7.568], [8.214, 6.422, 8.183], [4.937, 5.15, 8.483], [0.241, 2.308, 2.347], [8.837, 4.83, 6.229], [4.833, 3.628, 2.207], [8.82, 2.523, 10.337], [4.061, 2.785, 9.509], [8.698, 0.492, 8.737], [4.584, 2.05, 4.585], [10.36, 4.927, 2.977], [9.04, 5.245, 0.532], [9.387, 2.892, 4.499], [7.214, 7.916, 4.722], [1.764, 10.284, 2.205], [7.147, 0.582, 0.693], [2.581, 4.257, 7.907], [4.246, 5.656, 0.392], [6.624, 8.643, 2.183], [8.537, 6.954, 3.012], [4.731, 2.976, 6.997], [5.996, 6.15, 2.887], [7.292, 0.504, 3.626], [3.834, 0.023, 0.336], [5.918, 4.287, 4.945], [6.695, 4.021, 0.155], [0.151, 7.688, 1.558], [2.323, 7.782, 4.286], [2.765, 0.181, 5.483], [8.492, 8.368, 9.846], [1.746, 8.711, 6.941], [1.608, 1.644, 10.364], [1.007, 8.77, 9.63], [8.432, 0.041, 6.085], [9.763, 0.078, 0.665]], "Si": [[8.513, 0.921, 10.33], [3.344, 9.817, 1.724], [1.505, 4.964, 6.982], [5.518, 2.894, 5.57], [3.349, 6.685, 4.959], [9.747, 3.413, 2.999], [9.67, 3.469, 5.944], [1.942, 10.363, 6.816], [8.229, 3.849, 0.674], [7.416, 7.684, 8.863], [4.707, 6.462, 9.486], [6.923, 7.382, 3.077], [4.103, 3.805, 8.181], [9.338, 6.035, 7.163], [7.139, 0.575, 5.212], [9.3, 0.831, 7.27]], "Ti": [[4.946, 3.982, 0.531]]}}, "run_times": ["a learned potential's quench at 7 K/ps in LAMMPS, 4 melts to a run, 4 runs (399 atoms): 3,642 to 3,796 s each on 4 vCPUs (AMD EPYC).", "a learned potential's quench of 6 small cells in LAMMPS (79 atoms): 213 s on 4 vCPUs (AMD EPYC).", "r²SCAN relaxation, 6 runs (76 to 81 atoms): 23 to 61 s each on 16 vCPUs (AMD EPYC, Intel Xeon).", "r²SCAN single point, 6 runs (76 to 81 atoms): 5 to 10 s each on 16 vCPUs (AMD EPYC, Intel Xeon).", "HSE06 single point, 6 runs (76 to 81 atoms): 12 to 22 s each on 16 vCPUs (AMD EPYC, Intel Xeon)."]}